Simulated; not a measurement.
{"formula": "La2AuSn3", "space_group": "Fmmm", "property": "orbital make-up of the electronic states", "method": {"name": "r²SCAN, with Löwdin's projections of the states", "program": "our DFT code", "known_error": "In our tests on 61 crystals, our DFT code and VASP agreed within 0.05 eV on a centre and 1 point on a share nine times in ten, but another choice of orbitals often changes a share by 10 to 60% of itself, and typically moves a centre by 0.1 eV, or by 0.3 for an early metal's d and 0.7 for a metal's p."}, "notes": ["Our DFT code projects the states on free atoms' orbitals, made orthogonal by Löwdin's method, and our own script averages over energy, so counts and shares are approximate.", "A shell's centre is the mean energy of the middle 80% of its filled states, over all its element's atoms, and its marks are the means around their 10% and 90% points. Its count includes its share of the bonds, so a formally empty shell has one too.", "Energies are from the Fermi level, and states are counted down to −12 eV, or −17 for La 5d, Sn 5s and Sn 5p. A shell may have gaps between its marks, so its centre is a mean and needn't be a level. Weight in a distant band can pull a mark far out, and the centre too.", "Densities of states are of both spins, and are converged to about 5%, except beside narrow peaks and in dips. Those at the Fermi level are averaged over about 0.1 eV, so beside a steep edge they take in its tail.", "The rest of the states lies in shells that aren't named, such as most elements' outer s, or in no orbital, as between the atoms. Most metals' empty p shells aren't projected on, so their neighbours' counts and shares take in part of that weight.", "The d shell of La is wide enough to take in part of the neighbours' states, so its weight in the filled states and at the Fermi level can be too high.", "The f shell of La is empty in the free atom, so its count is mixed in from other states, and its weight in the filled states and at the Fermi level depends much on the projection.", "These states are calculated without spin–orbit coupling, which would split Au 5d and Sn 5p."], "structure": {"cell": {"a": 9.465, "b": 8.844, "c": 16.313}, "sites": [["La", "8f", 0.25, 0.25, 0.25], ["La", "8h", 0, 0.2436, 0], ["Au", "8i", 0, 0, 0.3297], ["Sn", "8i", 0, 0, 0.1677], ["Sn", "16n", 0.2626, 0, 0.0855]], "relaxed_in": "r²SCAN", "starting_structure": "a guess, made by putting other elements into a known structure and scaling its cell"}, "values": {"filled_shells": {"La 5d": {"electrons_per_atom": 2.2, "centre_eV": -2.09, "lower_mark_eV": -6.9, "upper_mark_eV": -0.3}, "La 4f": {"electrons_per_atom": 0.1, "centre_eV": -1.67, "lower_mark_eV": -5.3, "upper_mark_eV": -0.2}, "Au 5d": {"electrons_per_atom": 9.6, "centre_eV": -5.16, "lower_mark_eV": -6.2, "upper_mark_eV": -4.1}, "Sn 5s": {"electrons_per_atom": 1.3, "centre_eV": -8.01, "lower_mark_eV": -9.8, "upper_mark_eV": -3.5}, "Sn 5p": {"electrons_per_atom": 2.8, "centre_eV": -2.91, "lower_mark_eV": -6.6, "upper_mark_eV": -0.9}}, "states_at_the_fermi_level_per_eV_per_atom": 0.39, "mean_states_per_eV_per_atom_in_ranges_from_the_fermi_level": {"−1.5 to 0 eV": 0.5, "−0.3 to 0 eV": 0.43, "0 to 0.3 eV": 0.48, "0 to 1.5 eV": 0.85}, "shares_at_the_fermi_level_percent": {"La 5d": 57, "Sn 5p": 19, "La 4f": 6, "Sn 5s": 6, "Au 5d": 3, "the rest": 8}, "states_at_the_fermi_level_per_eV_per_atom_of_its_element": {"La 5d": 0.67, "La 4f": 0.075, "Au 5d": 0.072, "Sn 5s": 0.049, "Sn 5p": 0.15}}, "ground_state": {"method": "r²SCAN", "program": "our DFT code", "energy_above_hull_meV_per_atom": 64, "magnetic_order": "none"}, "notes_on_the_results": {"notes": ["Within 1.5 eV of the Fermi level the density of states, per eV and atom and averaged over about 0.1 eV, is highest (3.00) at the upper end of that range. Within 1.5 eV of the Fermi level it is lowest (0.31) at +0.40 eV."]}, "run_times": {"this_property": ["Our DFT code, r²SCAN single point with density of states (12 atoms, 6×6×6 k-mesh, 11×11×11 k-mesh for the density of states): 55 s on 16 vCPUs (AMD EPYC)."]}}